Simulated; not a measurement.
{"formula": "SrLaSi4N7", "space_group": "P6_3mc", "property": "effective masses", "method": {"name": "r²SCAN without spin–orbit coupling or phonons, as the bare bands' conductivity masses, averaged over each edge's carriers at 300 K", "program": "The DFT code and BoltzTraP2 26.3.1", "known_error": "In our tests against HSE06 with spin–orbit coupling, r²SCAN's mean masses were 8% off for the electrons of 12 semiconductors and 13% off for the holes of nine, which were mostly too light."}, "notes": ["A carrier's mass is the harmonic mean over directions.", "The distance to the next band is the least at one k-point, among the states within 0.1 eV of the edge.", "The remaining notes are on the crystal's structure and ground state.", "The gap in r²SCAN is typically 20 to 30% too narrow, by our tests."], "structure": {"cell": {"a": 6.14, "c": 10.067}, "sites": [["Sr", "2b", "1/3", "2/3", 0], ["La", "2b", "1/3", "2/3", 0.363], ["Si", "2a", 0, 0, 0.4424], ["Si", "6c", 0.1744, 0.8256, 0.671], ["N", "2a", 0, 0, 0.253], ["N", "6c", 0.1483, 0.8517, 0.5041], ["N", "6c", 0.4849, 0.5151, 0.717]], "relaxed_in": "r²SCAN", "starting_structure": "a guess, made by putting other elements into another crystal's structure, and relaxing or resizing it with learned potentials"}, "values": {"electron_mass_mₑ": 0.45, "electron_masses_by_direction_mₑ": {"in the ab plane": 0.44, "along c": 0.5}, "electron_density_of_states_mass_mₑ": 0.44, "effective_density_of_conduction_states_at_300_K_per_cm3": 7.4e+18, "conduction_bottom_at": "Γ", "distance_to_the_next_conduction_band_eV": 0.6, "hole_mass_mₑ": 2.2, "hole_masses_by_direction_mₑ": {"in the ab plane": 4.7, "along c": 1.0}, "hole_density_of_states_mass_mₑ": 4.8, "effective_density_of_valence_states_at_300_K_per_cm3": 2.7e+20, "valence_top_at": "M", "distance_to_the_next_valence_band_eV": 0.21}, "ground_state": {"method": "r²SCAN", "program": "dft", "energy_above_hull_meV_per_atom": 115, "magnetic_order": "none"}, "run_times": {"this_property": ["r²SCAN single point with band energies, 5 runs (26 atoms, 48 k-points): from 10 s (bands at 24 k-points) to 63 s (bands at 320 k-points) on 16 vCPUs (AMD EPYC), summing to 2.6 min.", "BoltzTraP2, band interpolation and Boltzmann transport (26 atoms, 3 bands, 366 irreducible k-points): 4 s on 4 vCPUs (AMD EPYC).", "Together these used 42 vCPU-minutes."]}}